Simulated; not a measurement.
{"material": "P4/nmm LaCuOSe(100) on P-42₁m BaTe₃(100)", "family": "junctions of semiconductors and insulators", "design": {"substrate": "BaTe3", "film": "LaCuOSe", "fit": 1}, "method": "One abrupt interface between two stoichiometric slabs in vacuum, at 0 K, with the film strained to the substrate. Indices are on the axes of each space group's standard setting. Each crystal was relaxed beforehand in r²SCAN+rVV10 in VASP. The learned potential PET-MAD ranked its faces and endings, and with D3 chose the arrangement, and but for magnetic metals and some other magnets set the film's thinning and inner displacements and each slab's far face, which DFT holds as they are. r²SCAN+rVV10 in our DFT code (PAW, 480 eV, dipole correction) relaxed up to 6 Å on each side of the interface, and the same atoms of each slab alone, for up to three pairs of endings. The values are those of the pair with the highest work of separation less the cost of its two cuts, which is the potential's less what the bare slabs gain in DFT. Band edges are those of the unstrained bulk crystals in HSE06, plus any spin–orbit shift from r²SCAN in VASP, lined up by the atoms' potentials in each slab's middle, and followed to the interface along any field there.", "check_against_measurements": {"summary": "The valence offsets were compared with published measurements on 103 pairs, whatever face was measured, and the conduction offsets on 40, many of them derived from measured gaps. They were 0.91 and 0.93 eV off (root mean square). Half of the valence offsets were within 0.38 eV, but 19 missed by over 1 eV, and the worst by 3.9 eV. Sorted afterwards, those with a face that is said to be made neutral by a partly filled plane, or with a warning of a field, did no better than predicting no change, and those with a gap of over 6 eV were about 1.2 eV off. The work and the dipole are unchecked. About a fifth of the library was added after this comparison: most of its magnets, ordered alloys and semimetals, every crystal of over 24 atoms, and those with Pr, Nd or a noble gas.", "properties": {"valence offset": {"bar": "missed, with a mean error in a change of 0.92 eV, against a bar of 0.35 and 1.76 for predicting no change", "least_change_taken_as_resolved": "0.95 eV"}, "conduction offset": {"bar": "missed, with a mean error in a change of 0.70 eV, against a bar of 0.35 and 1.42 for predicting no change", "least_change_taken_as_resolved": "0.95 eV"}}}, "warnings": ["Nothing tests how far the two crystals would react in time, or whether this interface could be grown. Other faces, endings or oxygen contents can give very different values."], "substrate": {"formula": "BaTe3", "space_group": "P-42_1m", "lattice_lengths_A": [7.971, 7.971, 4.426], "face": "(100)", "cells_in_the_ending": 1, "outer_planes_before_relaxing": "Te, BaTe at 1.6 Å", "on_the_relaxed_bare_face": "each element's outermost atom lies at a depth of 0.0 Å for Te and 2.0 Å for Ba", "hse06_gap_eV": 1.38, "r2scan_rvv10_gap_without_spin_orbit_coupling_eV": 1.07, "spin_orbit_coupling_included": true, "bare_ionisation_energy_eV": 5.68, "bare_electron_affinity_eV": 4.3}, "film": {"formula": "LaCuOSe", "space_group": "P4/nmm", "lattice_lengths_A": [4.043, 4.043, 8.748], "face": "(100)", "cells_in_the_ending": 1, "outer_planes_before_relaxing": "LaCuOSe, LaCuOSe at 2.0 Å", "on_the_relaxed_bare_face": "each element's outermost atom lies at a depth of 0.0 Å for O, 0.0 Å for Se, 0.2 Å for La and 0.7 Å for Cu", "note": "The lattice lengths are the unstrained crystal's, and the bare levels the strained film's.", "hse06_gap_eV": 2.62, "r2scan_rvv10_gap_without_spin_orbit_coupling_eV": 1.82, "spin_orbit_coupling_included": true, "bare_ionisation_energy_eV": 4.28, "bare_electron_affinity_eV": 1.65}, "fit": "2 cells of LaCuOSe(100) on 2 of BaTe₃(100), with [010] along [010], in 70.6 Å² and 120 atoms; the film is strained by +1.2% and −1.4% in the plane and +0.2% along its normal", "values": {"valence_offset_eV": 0.63, "conduction_offset_eV": 1.87, "work_of_separation_J_per_m2": 0.51, "shortest_distance_across_A": 2.66, "interface_dipole_eV": -0.78, "alignment": "staggered (type II), with the lower conduction edge in BaTe₃ and the higher valence edge in LaCuOSe"}, "standard_errors": {}, "definitions": {"valence_offset_eV": "The film's valence edge less the substrate's.", "conduction_offset_eV": "The film's conduction edge less the substrate's.", "work_of_separation_J_per_m2": "The energy to part the interface into two relaxed slabs, with the film still strained.", "shortest_distance_across_A": "The shortest distance between an atom of the substrate and one of the film.", "interface_dipole_eV": "How far joining raises the film's levels against the substrate's, from where a common vacuum level puts them."}, "search": ["the learned potential PET-MAD, with D3's dispersion, relaxed 32 placings, and has a work of separation of 0.54 J/m² for this one", "BaTe₃ ends, before relaxing and in one cell of its face, in Te, BaTe at 1.6 Å", "LaCuOSe ends, before relaxing and in one cell of its face, in LaCuOSe, LaCuOSe at 2.0 Å"], "other_endings": [], "bonding": "shortest distance across 2.66 Å (Cu–Te, the film's atom first); contacts within 1.17 times their covalent radii and 0.7 Å of both atoms' shortest: Cu–Te 1.4 per nm² at 2.66 Å, Se–Ba 1.4 per nm² at 3.62 Å, La–Te 1.4 per nm² at 3.73 Å", "structure": {"cell_A": [[0.0, 7.971, 0.0], [-8.853, 0.0, 0.0], [0.0, 0.0, 56.0]], "symbols": "Te Ba Te Te Te Ba Te Te Te Ba Te Te Te Ba Te Te Te Ba Te Te Te Ba Te Te Te Ba Te Te Te Ba Te Te Te Ba Te Te Te Ba Te Te Te Ba Te Te Te Ba Te Te La Cu O Se La Cu O Se La Cu O Se La Cu O Se La Cu O Se La Cu O Se La Cu O Se La Cu O Se La Cu O Se La Cu O Se La Cu O Se La Cu O Se La Cu O Se La Cu O Se La Cu O Se La Cu O Se La Cu O Se La Cu O Se", "substrate_atoms": 48, "positions_from_the_learned_potential_A": [[-2.25, 1.98, 7.12], [-4.42, 3.97, 9.12], [-0.5, 0.34, 8.56], [-2.17, 6.57, 10.18], [-2.2, 2.36, 11.24], [-4.43, 0.0, 12.79], [-3.89, 3.99, 12.79], [-2.23, 5.59, 14.39], [-2.2, 1.6, 15.18], [-4.43, 3.99, 16.78], [-0.54, 0.0, 16.78], [-2.2, 6.37, 18.38], [-2.23, 2.38, 19.16], [-4.43, 0.0, 20.76], [-3.89, 3.99, 20.76], [-2.23, 5.59, 22.37], [-2.2, 1.6, 23.15], [-4.43, 3.99, 24.75], [-0.54, 0.0, 24.75], [-2.28, 6.36, 26.3], [-2.2, 2.48, 27.26], [-4.4, 0.04, 28.7], [-3.83, 4.16, 28.78], [-2.09, 5.74, 30.29], [-6.67, 1.98, 7.12], [-8.85, 3.97, 9.12], [-4.92, 0.34, 8.56], [-6.6, 6.57, 10.18], [-6.63, 2.36, 11.24], [0.0, 0.0, 12.79], [-8.32, 3.99, 12.79], [-6.66, 5.59, 14.39], [-6.62, 1.6, 15.18], [0.0, 3.99, 16.78], [-4.96, 0.0, 16.78], [-6.62, 6.37, 18.38], [-6.66, 2.38, 19.16], [0.0, 0.0, 20.76], [-8.32, 3.99, 20.76], [-6.66, 5.59, 22.37], [-6.62, 1.6, 23.15], [0.0, 3.99, 24.75], [-4.96, 0.0, 24.75], [-6.55, 6.31, 26.37], [-6.66, 2.46, 27.34], [-0.01, 7.89, 28.27], [-8.37, 4.2, 28.95], [-6.75, 6.14, 30.5], [-8.62, 4.24, 48.65], [-5.38, 6.23, 48.27], [-0.81, 6.24, 48.85], [-4.29, 4.24, 48.88], [-2.4, 6.24, 46.99], [-5.5, 4.24, 46.68], [-1.19, 4.24, 46.88], [-7.15, 6.23, 46.64], [-0.03, 4.24, 44.74], [-5.58, 6.23, 44.7], [-1.29, 6.24, 44.82], [-4.1, 4.24, 44.72], [-2.5, 6.23, 42.75], [-5.68, 4.25, 42.75], [-1.25, 4.24, 42.75], [-7.18, 6.24, 42.75], [-0.02, 4.26, 40.73], [-5.69, 6.23, 40.73], [-1.27, 6.24, 40.73], [-4.2, 4.23, 40.73], [-2.5, 6.23, 38.7], [-5.68, 4.25, 38.7], [-1.25, 4.24, 38.7], [-7.18, 6.24, 38.7], [-0.04, 4.25, 36.68], [-5.6, 6.24, 36.76], [-1.3, 6.23, 36.65], [-4.12, 4.24, 36.76], [-2.44, 6.23, 34.5], [-5.53, 4.27, 34.79], [-1.18, 4.23, 34.59], [-7.14, 6.2, 34.8], [-8.77, 4.25, 32.63], [-5.57, 6.15, 32.88], [-0.89, 6.31, 32.76], [-4.2, 4.17, 32.76], [-8.62, 0.25, 48.65], [-5.38, 2.24, 48.27], [-0.81, 2.25, 48.85], [-4.29, 0.25, 48.88], [-2.4, 2.25, 46.99], [-5.5, 0.25, 46.68], [-1.19, 0.26, 46.88], [-7.15, 2.25, 46.64], [-0.03, 0.26, 44.74], [-5.58, 2.24, 44.7], [-1.29, 2.25, 44.82], [-4.1, 0.25, 44.72], [-2.5, 2.24, 42.75], [-5.68, 0.26, 42.75], [-1.25, 0.26, 42.75], [-7.18, 2.26, 42.75], [-0.02, 0.27, 40.73], [-5.69, 2.24, 40.73], [-1.27, 2.26, 40.73], [-4.2, 0.25, 40.73], [-2.5, 2.24, 38.7], [-5.68, 0.26, 38.7], [-1.25, 0.26, 38.7], [-7.18, 2.26, 38.7], [-0.03, 0.26, 36.71], [-5.62, 2.25, 36.72], [-1.29, 2.26, 36.66], [-4.13, 0.26, 36.68], [-2.4, 2.25, 34.49], [-5.58, 0.16, 34.71], [-1.19, 0.27, 34.64], [-7.18, 2.26, 34.8], [-8.61, 0.25, 32.84], [-5.41, 2.2, 33.2], [-0.89, 2.19, 32.59], [-4.39, 0.23, 32.46]], "relaxed_positions_A": [[-2.25, 1.98, 7.12], [-4.42, 3.97, 9.12], [-0.5, 0.34, 8.56], [-2.17, 6.57, 10.18], [-2.2, 2.36, 11.24], [-4.43, 0.0, 12.79], [-3.89, 3.99, 12.79], [-2.23, 5.59, 14.39], [-2.2, 1.6, 15.18], [-4.43, 3.99, 16.78], [-0.54, 0.0, 16.78], [-2.2, 6.37, 18.38], [-2.23, 2.38, 19.16], [-4.43, 0.0, 20.76], [-3.89, 3.99, 20.76], [-2.23, 5.59, 22.37], [-2.2, 1.6, 23.15], [-4.43, 3.99, 24.75], [-0.54, 0.0, 24.75], [-2.28, 6.39, 26.31], [-2.24, 2.49, 27.19], [-4.39, 0.13, 28.76], [-3.84, 4.19, 28.73], [-2.08, 5.7, 30.3], [-6.67, 1.98, 7.12], [-8.85, 3.97, 9.12], [-4.92, 0.34, 8.56], [-6.6, 6.57, 10.18], [-6.63, 2.36, 11.24], [0.0, 0.0, 12.79], [-8.32, 3.99, 12.79], [-6.66, 5.59, 14.39], [-6.62, 1.6, 15.18], [0.0, 3.99, 16.78], [-4.96, 0.0, 16.78], [-6.62, 6.37, 18.38], [-6.66, 2.38, 19.16], [0.0, 0.0, 20.76], [-8.32, 3.99, 20.76], [-6.66, 5.59, 22.37], [-6.62, 1.6, 23.15], [0.0, 3.99, 24.75], [-4.96, 0.0, 24.75], [-6.56, 6.36, 26.37], [-6.69, 2.52, 27.33], [-0.02, 7.95, 28.31], [-8.39, 4.26, 28.93], [-6.71, 6.15, 30.51], [-8.61, 4.23, 48.64], [-5.37, 6.22, 48.27], [-0.8, 6.23, 48.85], [-4.28, 4.23, 48.88], [-2.39, 6.23, 46.98], [-5.49, 4.23, 46.68], [-1.17, 4.24, 46.87], [-7.14, 6.22, 46.64], [-0.02, 4.24, 44.74], [-5.57, 6.22, 44.7], [-1.27, 6.23, 44.82], [-4.09, 4.23, 44.72], [-2.49, 6.22, 42.75], [-5.67, 4.24, 42.75], [-1.24, 4.24, 42.75], [-7.17, 6.24, 42.75], [-0.01, 4.25, 40.72], [-5.68, 6.22, 40.72], [-1.26, 6.23, 40.72], [-4.18, 4.23, 40.72], [-2.49, 6.22, 38.7], [-5.67, 4.24, 38.7], [-1.24, 4.24, 38.7], [-7.17, 6.24, 38.7], [-0.01, 4.24, 36.68], [-5.6, 6.22, 36.75], [-1.28, 6.22, 36.64], [-4.12, 4.23, 36.74], [-2.43, 6.22, 34.52], [-5.53, 4.26, 34.77], [-1.17, 4.23, 34.57], [-7.15, 6.2, 34.78], [-8.74, 4.24, 32.64], [-5.54, 6.13, 32.9], [-0.91, 6.3, 32.69], [-4.2, 4.14, 32.72], [-8.61, 0.25, 48.64], [-5.37, 2.24, 48.27], [-0.8, 2.25, 48.85], [-4.28, 0.25, 48.88], [-2.39, 2.24, 46.98], [-5.49, 0.25, 46.68], [-1.17, 0.25, 46.87], [-7.14, 2.24, 46.64], [-0.02, 0.25, 44.74], [-5.57, 2.24, 44.7], [-1.27, 2.24, 44.82], [-4.09, 0.24, 44.72], [-2.49, 2.24, 42.75], [-5.67, 0.25, 42.75], [-1.24, 0.25, 42.75], [-7.17, 2.25, 42.75], [-0.01, 0.26, 40.72], [-5.68, 2.24, 40.72], [-1.26, 2.25, 40.72], [-4.18, 0.24, 40.72], [-2.49, 2.24, 38.7], [-5.67, 0.25, 38.7], [-1.24, 0.25, 38.7], [-7.17, 2.25, 38.7], [-0.01, 0.25, 36.7], [-5.62, 2.26, 36.71], [-1.27, 2.25, 36.64], [-4.14, 0.26, 36.66], [-2.38, 2.24, 34.49], [-5.55, 0.14, 34.69], [-1.19, 0.25, 34.61], [-7.2, 2.25, 34.78], [-8.6, 0.24, 32.81], [-5.41, 2.19, 33.22], [-0.86, 2.19, 32.55], [-4.46, 0.22, 32.38]], "largest_force_eV_per_A": 0.053}, "run_times": ["structure search with the learned potential PET-MAD and D3 (120 atoms): 228 s on 16 vCPUs (AMD EPYC).", "r²SCAN+rVV10 potentials and edges of a bulk crystal in our DFT code, 2 runs (8 atoms): 5 to 6 s each on 16 vCPUs (AMD EPYC).", "HSE06 band edges of a bulk crystal in our DFT code, 2 runs (8 atoms): 14 to 32 s each on 16 vCPUs (Intel Xeon).", "r²SCAN+rVV10 relaxation of a slab in our DFT code, 3 runs (48 to 120 atoms): 49 to 621 s each on 16 vCPUs (Intel Xeon).", "r²SCAN+rVV10 single point of a slab in our DFT code, 3 runs (48 to 120 atoms): 62 to 574 s each on 16 vCPUs (Intel Xeon)."]}